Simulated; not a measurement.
{"reaction": "RuOF4 + (CH3)2NNH2 → RuO(CH3N(CH3)NH)F3 + HF", "what": "Protolysis in the gas: the CH3N(CH3)NH of (CH3)2NNH2 takes the place of F on Ru, and that leaves with its H.", "about": "One reaction of two uncharged molecules in the gas. The first is a precursor for atomic layer or chemical vapour deposition, a fragment of one or the product of its earlier exchanges, and the other a co-reactant, etchant, by-product or radical that it may meet. Such reactions run where doses overlap, and are only analogues of those on a surface. The reaction was listed by rule, so the same pair may react faster in another way, and its molecules may never have been made. Each is taken as a monomer, though some, such as BH3 and many of Al's, dimerise. Formulas show which atoms are joined, and no multiple bonds.", "method": {"program": "PySCF 2.15.1, in Gaussian basis sets with density fitting. Elements beyond Kr have scalar-relativistic core potentials, and lighter ones no relativity.", "search": "The learned potential OrbMol-v2 searched each molecule's shapes, conformers and spins. It sought the path from random guesses with the bonds half made, and by drawing the free molecules together, and followed each saddle down on both sides. Isomers of one complex are taken to interconvert freely.", "structures": "The lowest few forms of each molecule and the lowest path's saddles were relaxed in ωB97X-D3(BJ), in def2-TZVP with def2-SVP on C and H. So were that path's intermediates, and the reactants' complex and the deepest one where the potential binds them by over 34 kJ/mol, in one whole spin. That functional also gave the harmonic vibrations (by finite differences), the dipoles, the Mayer bond orders and the Hirshfeld charges, whose free atoms are spherical, spin-restricted Hartree–Fock ones.", "energies": "Single points on those structures in def2-TZVPD, with no counterpoise correction. ωB97M-V is the main method, and each molecule has the spin that is lowest in it. Open shells are unrestricted, and so is a singlet saddle, pair's complex or molecule with a partly filled d shell, where ωB97X-D3(BJ) finds that lower. Those states were tested for stability only in that functional, from which the others start. The d⁰ molecules of Cr, Ru and Os were tested too, unless a doubt says otherwise, but are taken as open shells only where all four functionals prefer that by 8 kJ/mol or more, since exact exchange favours it. Other singlet molecules are restricted and untested. r²SCAN has no exact exchange, and usually puts barriers too low. Spin–orbit coupling is left out, but for the levels of free O, OH and halogen atoms, which are from separate first-order PBE0 runs in our DFT code.", "thermal_terms": "Ideal gases at 1 bar, of rigid rotors with unscaled harmonic vibrations, each in one conformer. The entropy of modes under about 100 cm⁻¹ is damped by Grimme's formula. All the methods share these terms.", "rates": "Transition-state theory from the free reactants over each saddle, with Eckart's tunnelling. That is in series with their meeting, as hard spheres 5 Å across, and with the products' parting, by detailed balance with such a meeting (or for a single product, with its falling apart at kT/h). They're forward rates, in the limit of high pressure, with any complex in a steady state. An error of 10 kJ/mol changes one eightfold at 300 °C. The shared entropies' error can be tenfold too, and isn't in the spread."}, "known_errors": ["Against measurements on small molecules, ωB97M-V missed three of our five marks. Its reaction enthalpies are off by 7 kJ/mol on average (8%) in 27 cases with no transition metal, which passed, and by 20 (24%) in 14 with one, which missed. Its 16 rates of abstraction are off threefold on average, which passed. Its 12 other rates are off twentyfold, and their changes between like cases by 106%, which missed. The worst are its only two of transition metals: Ti(NMe2)4 with NH3 is ten million times too slow, for no known reason, and Fe(CO)4 with H2, which changes spin, 20,000 times too fast. Its 20 activation energies are off by 7 kJ/mol (42%), which missed. In that order CCSD(T), which lacks that Ti case, is off by 6%, 16%, elevenfold, eightfold and 21%. Four more cases have no calculated rate. Nearly all the rates are of silanes and germanes, and none is of Mo, W, Ru, Rh or Ir, nor of an exchange between centres, a silylation, an addition to an oxo or a transfer of O.", "In 47 random cases with a rate, most of them small, a separate search from other random starts gave one over ten times higher in 1 (2%), by 300,000 times, and over ten times lower in 2.", "DFT refines only the potential's lowest saddle for a stage, unless that fails. "], "molecules": {"RuOF4": {"spin": "singlet", "other_spins_over_it_kJ_mol": {"triplet": {"ωB97M-V": 39.7, "PW6B95-D3(BJ)": 29.9, "PBE0-D3(BJ)": 22.1, "r²SCAN-D4": 12.0}}, "reacting_bonds": ["Ru–F 1.83 Å, order 0.83"], "charges_e": ["Ru +1.00"], "dipole_D": 2.36, "symmetry_number": 4}, "(CH3)2NNH2": {"spin": "singlet", "reacting_bonds": ["H–N 1.01 Å, order 0.99"], "dipole_D": 1.7, "symmetry_number": 1}, "RuO(CH3N(CH3)NH)F3": {"spin": "singlet", "other_spins_over_it_kJ_mol": {"triplet": {"ωB97M-V": 16.8, "PW6B95-D3(BJ)": 22.9, "PBE0-D3(BJ)": 22.6, "r²SCAN-D4": 37.1}}, "reacting_bonds": ["Ru–N 2.01 Å, order 0.63; summed over that group's 2 donor atoms, 0.68"], "charges_e": ["Ru +0.79"], "dipole_D": 10.16, "symmetry_number": 1}, "HF": {"spin": "singlet", "reacting_bonds": ["H–F 0.93 Å, order 0.97"], "dipole_D": 1.9, "symmetry_number": 1}}, "reaction_enthalpy_at_298_K_kJ_mol": {"ωB97M-V": -152.3, "PW6B95-D3(BJ)": -160.9, "PBE0-D3(BJ)": -156.2, "r²SCAN-D4": -131.3, "range": "29.6 kJ/mol, 20% of their mean size", "signs": "agree"}, "of_which_zero_point_kJ_mol": -9.6, "reaction_entropy_at_298_K_J_mol_K": -7.6, "ωB97M-V_reaction_free_energy_at_1_bar_kJ_mol": {"100 °C": -149.0, "200 °C": -147.9, "300 °C": -146.9, "400 °C": -146.0}, "paths": [{"whole_spin": "singlet", "tries": 152, "path": "The lowest found. A lower one may exist.", "stages": [{"saddle_between": "the reactants' complex and the products' complex, by descents on the potential, whose saddle is like this one", "imaginary_mode_cm-1": "773i", "enthalpy_over_the_free_reactants_at_298_K_kJ_mol": {"ωB97M-V": -72.3, "PW6B95-D3(BJ)": -86.2, "PBE0-D3(BJ)": -91.8, "r²SCAN-D4": -108.5, "range": "36.2 kJ/mol, 40% of their mean size", "signs": "agree"}, "of_which_zero_point_kJ_mol": -5.5, "entropy_at_298_K_J_mol_K": -173.9, "parting": ["Ru–F 2.18 Å, order 0.43", "H–N 1.23 Å, order 0.50"], "forming": ["Ru–N 2.08 Å, order 0.75; summed over that group's 2 donor atoms, 0.87", "H–F 1.18 Å, order 0.46"], "charge_on_the_first_reactants_atoms_e": -0.37, "structure_Å": "Ru 0.00 0.00 0.00; F -1.63 0.93 -0.04; F 1.26 -1.39 0.08; F -1.33 -1.64 0.54; F -0.46 -0.63 -1.66; O 0.99 1.26 0.04; C -2.06 0.66 2.95; H -2.33 1.16 3.89; H -2.52 -0.33 2.93; H -2.42 1.24 2.09; N -0.61 0.50 2.93; C 0.17 1.73 3.02; H -0.15 2.29 3.91; H 1.24 1.48 3.12; H 0.03 2.36 2.12; N -0.15 -0.41 2.03; H -0.90 -1.27 1.58; H 0.78 -0.75 2.27"}], "lowest_complexes_found": [{"what": "the products' complex", "enthalpy_over_the_free_reactants_at_298_K_kJ_mol": {"ωB97M-V": -143.2, "PW6B95-D3(BJ)": -149.8, "PBE0-D3(BJ)": -143.2, "r²SCAN-D4": -137.3, "range": "12.5 kJ/mol, 9% of their mean size", "signs": "agree"}, "entropy_at_298_K_J_mol_K": -162.7, "parting": ["Ru–F 3.76 Å, order 0.00", "H–N 3.32 Å, order 0.00"], "forming": ["Ru–N 1.94 Å, order 0.94; summed over that group's 2 donor atoms, 1.41", "H–F 0.96 Å, order 0.87"], "other_bonds_between_the_two": ["F–H 1.54 Å, order 0.13"], "charge_on_the_first_reactants_atoms_e": -0.43}, {"what": "the reactants' complex", "enthalpy_over_the_free_reactants_at_298_K_kJ_mol": {"ωB97M-V": -122.0, "PW6B95-D3(BJ)": -123.9, "PBE0-D3(BJ)": -118.9, "r²SCAN-D4": -140.1, "range": "21.2 kJ/mol, 17% of their mean size", "signs": "agree"}, "entropy_at_298_K_J_mol_K": -185.5, "parting": ["Ru–F 1.88 Å, order 0.73", "H–N 1.02 Å, order 0.97"], "forming": ["Ru–N 2.18 Å, order 0.56; summed over that group's 2 donor atoms, 0.61", "H–F 2.02 Å, order 0.03"], "charge_on_the_first_reactants_atoms_e": -0.33}]}], "rates": {"°C": [100, 200, 300, 400], "log10_rate_constant_cm3_per_molecule_and_s": {"ωB97M-V": [-9.5, -9.4, -9.5, -9.7], "PW6B95-D3(BJ)": [-9.5, -9.4, -9.4, -9.4], "PBE0-D3(BJ)": [-9.5, -9.4, -9.4, -9.4], "r²SCAN-D4": [-9.5, -9.4, -9.4, -9.4], "range": [0.0, 0.0, 0.1, 0.3]}, "ωB97M-V_log10_chance_per_collision": [0.0, 0.0, -0.1, -0.4], "ωB97M-V_limited_at_300_°C_by": "the reactants' meeting, so this is only a ceiling, and the need to line up can make the real rate far lower", "ωB97M-V_tunnelling_factor_at_the_highest_saddle": [1.0, 1.0, 1.0, 1.0]}, "doubts": ["Some of these results are doubtful; see the notes after them."], "notes_on_the_results": {"doubts": ["RuO(CH3N(CH3)NH)F3 mixes spins (⟨S²⟩ is 0.79 in ωB97M-V, for 0), so one determinant describes it poorly, and nothing was projected out.", "Its highest saddle lies below the free reactants in electronic energy, where transition-state theory overstates the rate. No barrier was sought on the way into the complex before it."]}, "run_times": ["search over shapes, conformers and spins, with the learned potential OrbMol-v2, 4 runs (2 to 16 atoms): 12 to 104 s each on 4 vCPUs (AMD EPYC, Intel Xeon).", "ωB97X-D3(BJ) relaxations and vibrations, and single points in four functionals, in PySCF, 2 runs (6 to 16 atoms): 3,253 to 6,439 s each on 16 vCPUs (AMD EPYC).", "ωB97X-D3(BJ) relaxations and vibrations, and single points in four functionals, in PySCF, 2 runs (2 to 12 atoms): 10 to 291 s each on 4 vCPUs (AMD EPYC).", "search for a reaction's path, with the learned potential OrbMol-v2, 2 runs (18 atoms): 467 to 903 s each on 16 vCPUs (AMD EPYC, Intel Xeon).", "ωB97X-D3(BJ) saddle search and vibrations, and single points in four functionals, in PySCF (18 atoms): 1,228 s on 16 vCPUs (AMD EPYC).", "ωB97X-D3(BJ) relaxation of a complex, its vibrations, and single points in four functionals, in PySCF, 2 runs (18 atoms): 1,355 to 1,582 s each on 16 vCPUs (AMD EPYC)."]}